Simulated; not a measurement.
{"formula": "Y3TiNi8", "space_group": "R3m", "property": "plasma frequency and Fermi velocity", "method": {"name": "r²SCAN", "program": "The DFT code and BoltzTraP2 26.3.1", "known_error": "In our tests on 28 metals, its plasma frequencies missed the measured ones by 13% in the median and were mostly too high, most of all in the magnets Fe and FeSn, at 1.7 and 2.6 times the measured."}, "notes": ["BoltzTraP2 interpolated the bands from 2480 irreducible k-points. The sums over the Fermi surface are at 300 K, without spin–orbit coupling. The plasma frequency is Drude's, unscreened. All electrons are taken to have one mean free path λ, which isn't calculated. Correlations that make electrons heavier are left out."], "structure": {"cell": {"a": 4.956, "c": 24.315}, "sites": [["Y", "3a", 0, 0, 0], ["Y", "3a", 0, 0, 0.1271], ["Y", "3a", 0, 0, 0.5082], ["Ti", "3a", 0, 0, 0.6312], ["Ni", "3a", 0, 0, 0.3152], ["Ni", "3a", 0, 0, 0.8152], ["Ni", "9b", 0.1664, 0.8336, 0.9015], ["Ni", "9b", 0.1684, 0.8316, 0.396]], "relaxed_in": "r²SCAN", "starting_structure": "a guess, made by putting other elements into a known structure and scaling its cell"}, "values": {"plasma_frequency_eV": 2.44, "rms_fermi_velocity_1e5_m_per_s": 2.21, "resistivity_times_mean_free_path_1e-16_ohm_m2": 19.7, "lowest_plasma_frequency_eV": 2.1, "highest_plasma_frequency_eV": 2.59, "resistivity_times_mean_free_path_along_best_axis_1e-16_ohm_m2": 17.6, "resistivity_times_mean_free_path_along_worst_axis_1e-16_ohm_m2": 26.0}, "ground_state": {"method": "r²SCAN", "program": "dft", "energy_above_hull_meV_per_atom": 81, "magnetic_order": "none"}, "notes_on_the_results": {"notes": ["The plasma frequency is 2.59 eV in the ab plane and 2.10 along c, with a root mean square of 2.44. On their own k-mesh, these sums have 0.67 states per eV and atom at the Fermi level.", "The resistivity times λ is 17.6 × 10⁻¹⁶ Ω m² in the ab plane and 26.0 along c, with a harmonic mean of 19.7."]}, "run_times": {"this_property": ["r²SCAN single point with band energies (12 atoms, 256 k-points, bands at 58 k-points): 39 s on 4 vCPUs (Intel Xeon).", "r²SCAN single point with band energies, 10 runs (12 atoms, 256 k-points): from 22 s (bands at 132 k-points) to 72 s (bands at 320 k-points) on 16 vCPUs (Intel Xeon), summing to 7.7 min.", "BoltzTraP2, band interpolation and Boltzmann transport, 5 runs (12 atoms, 11 bands): from 3 s (58 irreducible k-points) to 36 s (2,480 irreducible k-points) on 4 vCPUs (AMD EPYC), summing to 52 s.", "Together these used 2.2 vCPU-hours."]}}